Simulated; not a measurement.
{"material": "I4/mmm VNi₃(112) on I-42d SiO₂(101)", "family": "metals on semiconductors and insulators", "design": {"substrate": "SiO2 I-42d", "film": "VNi3", "fit": 1}, "method": "One abrupt interface between two stoichiometric slabs in vacuum, at 0 K, with the film strained to the substrate. Indices are on the axes of each space group's standard setting. Each crystal was relaxed beforehand in r²SCAN+rVV10 in VASP. The learned potential PET-MAD ranked its faces and endings, and with D3 chose the arrangement, and but for magnetic metals and some other magnets set the film's thinning and inner displacements and each slab's far face, which DFT holds as they are. r²SCAN+rVV10 in our DFT code (PAW, 480 eV, dipole correction) relaxed up to 6 Å on each side of the interface, and the same atoms of each slab alone, for up to three pairs of endings. The values are those of the pair with the highest work of separation less the cost of its two cuts, which is the potential's less what the bare slabs gain in DFT. Band edges are those of the unstrained bulk crystals in HSE06, plus any spin–orbit shift from r²SCAN in VASP, lined up by the atoms' potentials in each slab's middle, and followed to the interface along any field there.", "check_against_measurements": {"summary": "The barriers were compared with published measurements on 249 pairs, whatever face was measured and with a pair's two barriers related by its measured gap, and were 0.45 eV off for electrons and 0.53 for holes (root mean square), with the largest misses on wide gaps. Their differences between two substrates under one metal beat predicting none, though for electrons only narrowly without the gaps of over 5 eV, but those between two metals on one substrate didn't: they were 0.44 eV off against 0.38, though 70% of those measured at 0.2 eV or more had the right sign. The works were compared with those of 62 pairs, mostly from liquid drops on ceramics or glass and then raised by 28% (the median by which the solid metals' calculated surface energies exceed their liquids' measured surface tensions), and were 0.76 J/m² too high on average, most of all on nitrides, SiC and diamond, and their differences were worse than predicting none (1.04 against 0.54 J/m²). The dipole is unchecked. Where two metals' barriers were calculated to differ by 0.65 eV or more, the measured difference was typically a third of that, so a ranking of metals is the calculation's, and may not hold in real contacts. The 25 electron barriers that were calculated at 0.6 eV or less, with 1.5 eV or more for holes, were 0.5 eV too low on average. About a fifth of the library was added after this comparison: most of its magnets, ordered alloys and semimetals, every crystal of over 24 atoms, and those with Pr, Nd or a noble gas. Eleven electron barriers with those metals, seven of them Cr's, were then 0.77 eV off, or 0.43 without Cr on BN, which was 2.2 eV too low. Three more were stopped unfinished.", "properties": {"electron barrier": {"bar": "missed, with an error in a change of substrate of 0.63 eV, against a bar of 0.40 and 1.31 for predicting no change", "least_change_taken_as_resolved": "0.65 eV"}, "hole barrier": {"bar": "missed, with an error in a change of substrate of 0.80 eV, against a bar of 0.40 and 1.71 for predicting no change", "least_change_taken_as_resolved": "0.8 eV"}}, "failed": {"a barrier's change between two metals on one substrate": "an error of 0.44 eV, against a bar of 0.40 and 0.38 for predicting no change", "work of separation": "an error in a change of 1.04 J/m², against a bar of 0.45 and 0.54 for predicting no change"}}, "known_limit": "Against measurements of liquid metals on crystals with a gap, this method's works of separation did worse than predicting no change. They are those of ideal, clean faces, and can be many times the measured ones, above all on diamond, SiC and nitrides. Our DFT code often warns that a k-mesh, which is shifted off Γ, lacks the crystal's symmetry. For 107 bulk crystals with that warning, the HSE06 gaps were within 0.1 eV of VASP's. Its effect on the slabs is untested.", "warnings": ["Nothing tests how far the two crystals would react in time, or whether this interface could be grown. Other faces, endings or oxygen contents can give very different values."], "caution": "Some of these results are doubtful; see the notes after them.", "substrate": {"formula": "SiO2", "space_group": "I-42d", "lattice_lengths_A": [4.886, 4.886, 7.298], "face": "(101)", "cells_in_the_ending": 2, "outer_planes_before_relaxing": "O, Si₂O₂ at 1.6 Å, O₂ at 2.0 Å, Si₂O₂ at 2.5 Å", "on_the_relaxed_bare_face": "each element's outermost atom lies at a depth of 0.0 Å for O and 1.1 Å for Si", "hse06_gap_eV": 7.83, "r2scan_rvv10_gap_without_spin_orbit_coupling_eV": 6.53, "spin_orbit_coupling_included": false, "bare_ionisation_energy_eV": 9.91, "bare_electron_affinity_eV": 2.08}, "film": {"formula": "VNi3", "space_group": "I4/mmm", "lattice_lengths_A": [3.484, 3.484, 7.109], "face": "(112)", "cells_in_the_ending": 1, "outer_planes_before_relaxing": "VNi₃, VNi₃ at 2.0 Å", "on_the_relaxed_bare_face": "each element's outermost atom lies at a depth of 0.0 Å for Ni and 0.1 Å for V", "note": "The lattice lengths are the unstrained crystal's, and the bare levels the strained film's.", "bare_work_function_eV": 5.15}, "fit": "2 cells of VNi₃(112) on 2 of SiO₂(101), with [1-10] along [010], in 42.9 Å² and 108 atoms; the film is strained by +1.5% and −0.8% in the plane and −0.1% along its normal", "values": {"electron_barrier_eV": 3.04, "hole_barrier_eV": 4.79, "work_of_separation_J_per_m2": 1.63, "shortest_distance_across_A": 1.87, "interface_dipole_eV": 0.03}, "standard_errors": {"electron_barrier_eV": 0.08, "hole_barrier_eV": 0.08, "interface_dipole_eV": 0.08}, "definitions": {"electron_barrier_eV": "The substrate's conduction edge less the Fermi level.", "hole_barrier_eV": "The Fermi level less the substrate's valence edge.", "work_of_separation_J_per_m2": "The energy to part the interface into two relaxed slabs, with the film still strained.", "shortest_distance_across_A": "The shortest distance between an atom of the substrate and one of the film.", "interface_dipole_eV": "How far joining raises the film's levels against the substrate's, from where a common vacuum level puts them.", "standard_errors": "Rough allowances for tied endings, a field in a slab, charge in r²SCAN's bands or a semimetal's gap on the k-mesh. They aren't statistical, and leave out the method's own error."}, "search": ["the learned potential PET-MAD, with D3's dispersion, relaxed 32 placings of 2 pairs of endings, and has a work of separation of 2.62 J/m² for this one", "SiO₂(101) is made neutral by a partly filled outer plane, and ends, before relaxing and in 2 cells of its face, in O, Si₂O₂ at 1.6 Å, O₂ at 2.0 Å, Si₂O₂ at 2.5 Å", "VNi₃ ends, before relaxing and in one cell of its face, in VNi₃, VNi₃ at 2.0 Å"], "other_endings": ["in the same DFT with SiO₂ ending in O, O at 0.4 Å, Si₂O at 0.9 Å, O₂ at 2.5 Å, which ranks 0.65 J/m² behind: electron barrier 3.17 eV, hole barrier 4.66 eV, dipole −4.17 eV and work of separation 1.81 J/m², with a bare ionisation energy of 13.98 eV for SiO₂ and V–O nearest across (its joined cell's furthest atom, of O, moved 2.81 Å; less sure, for a field in a slab, states deep in a bare slab's gap, a rearranged joined cell and a rearranged bare slab)"], "bonding": "shortest distance across 1.87 Å (V–O, the film's atom first); contacts within 1.17 times their covalent radii and 0.7 Å of both atoms' shortest: V–O 4.7 per nm² at 1.87–2.25 Å, Ni–O 2.3 per nm² at 2.05 Å, Ni–Si 4.7 per nm² at 2.25–2.73 Å, V–Si 2.3 per nm² at 2.83 Å", "structure": {"cell_A": [[4.886, 0.0, 0.0], [0.0, 8.782, 0.0], [0.0, 0.0, 44.8]], "symbols": "O Si Si O O O O O O Si Si O O Si Si O O O O O O Si Si O O Si Si O O O O O O Si Si O O Si Si O O O O O O Si Si O O Si Si O O O O O O Si Si O V Ni Ni Ni V Ni Ni Ni V Ni Ni Ni V Ni Ni Ni V Ni Ni Ni V Ni Ni Ni V Ni Ni Ni V Ni Ni Ni V Ni Ni Ni V Ni Ni Ni V Ni Ni Ni V Ni Ni Ni", "substrate_atoms": 60, "positions_from_the_learned_potential_A": [[2.98, 2.51, 6.77], [4.62, 6.59, 8.83], [2.4, 2.22, 8.16], [3.55, 5.54, 8.37], [1.16, 1.14, 8.34], [1.74, 3.58, 8.95], [4.25, 8.09, 8.86], [1.18, 6.15, 9.2], [3.54, 1.76, 9.31], [2.33, 4.97, 9.34], [4.84, 0.84, 9.32], [2.95, 5.14, 10.82], [0.5, 0.66, 10.83], [0.0, 0.63, 12.37], [2.44, 5.02, 12.37], [3.66, 8.36, 12.43], [1.22, 3.97, 12.43], [1.92, 6.46, 12.87], [4.36, 2.07, 12.87], [1.22, 0.16, 13.31], [3.66, 4.56, 13.31], [2.44, 7.9, 13.38], [4.89, 3.5, 13.38], [2.97, 7.82, 14.9], [0.53, 3.43, 14.9], [0.0, 3.35, 16.43], [2.44, 7.74, 16.43], [3.66, 2.3, 16.49], [1.22, 6.69, 16.49], [1.92, 0.39, 16.93], [4.36, 4.78, 16.93], [1.22, 2.88, 17.37], [3.66, 7.27, 17.37], [2.44, 1.83, 17.44], [4.89, 6.22, 17.44], [2.97, 1.75, 18.96], [0.53, 6.14, 18.96], [0.0, 6.06, 20.49], [2.44, 1.67, 20.49], [3.66, 5.01, 20.55], [1.22, 0.62, 20.55], [1.92, 3.11, 20.99], [4.36, 7.5, 20.99], [1.21, 5.6, 21.43], [3.66, 1.21, 21.45], [2.43, 4.56, 21.46], [4.88, 0.15, 21.51], [3.0, 4.59, 22.98], [0.45, 8.77, 23.08], [4.76, 0.1, 24.58], [2.23, 4.63, 24.38], [3.53, 7.9, 24.89], [0.88, 3.74, 24.18], [1.77, 6.07, 24.92], [4.28, 1.63, 24.83], [1.06, 8.53, 25.69], [3.33, 3.99, 25.42], [2.3, 7.34, 25.83], [4.69, 3.12, 25.22], [0.63, 3.14, 26.62], [3.39, 2.54, 37.94], [0.94, 2.56, 38.03], [2.15, 0.37, 38.0], [4.63, 0.37, 38.0], [0.94, 1.15, 36.06], [3.39, 1.13, 36.03], [4.6, 3.33, 36.0], [2.17, 3.33, 36.0], [3.39, 4.12, 33.99], [0.94, 4.12, 34.0], [2.16, 1.92, 34.01], [4.61, 1.92, 34.01], [0.94, 2.72, 32.0], [3.39, 2.73, 32.0], [4.61, 0.53, 32.0], [2.16, 0.53, 32.0], [3.38, 1.29, 29.95], [0.93, 1.29, 29.98], [2.14, 3.51, 30.0], [4.61, 3.52, 29.99], [0.93, 4.35, 28.03], [3.31, 4.33, 28.01], [4.59, 2.04, 28.04], [2.19, 2.03, 28.06], [3.39, 6.93, 37.94], [0.94, 6.95, 38.03], [2.15, 4.76, 38.0], [4.63, 4.76, 38.0], [0.94, 5.55, 36.06], [3.39, 5.52, 36.03], [4.6, 7.72, 36.0], [2.17, 7.72, 36.0], [3.39, 8.51, 33.99], [0.94, 8.52, 34.0], [2.16, 6.31, 34.01], [4.61, 6.31, 34.01], [0.94, 7.13, 32.01], [3.39, 7.12, 32.0], [4.61, 4.93, 31.99], [2.17, 4.93, 32.0], [3.39, 5.7, 29.95], [0.96, 5.75, 29.99], [2.15, 7.91, 30.0], [4.62, 7.91, 29.98], [0.93, 8.66, 27.87], [3.39, 8.65, 27.98], [4.57, 6.46, 28.01], [2.14, 6.54, 27.94]], "relaxed_positions_A": [[2.98, 2.51, 6.77], [4.62, 6.59, 8.83], [2.4, 2.22, 8.16], [3.55, 5.54, 8.37], [1.16, 1.14, 8.34], [1.74, 3.58, 8.95], [4.25, 8.09, 8.86], [1.18, 6.15, 9.2], [3.54, 1.76, 9.31], [2.33, 4.97, 9.34], [4.84, 0.84, 9.32], [2.95, 5.14, 10.82], [0.5, 0.66, 10.83], [0.0, 0.63, 12.37], [2.44, 5.02, 12.37], [3.66, 8.36, 12.43], [1.22, 3.97, 12.43], [1.92, 6.46, 12.87], [4.36, 2.07, 12.87], [1.22, 0.16, 13.31], [3.66, 4.56, 13.31], [2.44, 7.9, 13.38], [4.89, 3.5, 13.38], [2.97, 7.82, 14.9], [0.53, 3.43, 14.9], [0.0, 3.35, 16.43], [2.44, 7.74, 16.43], [3.66, 2.3, 16.49], [1.22, 6.69, 16.49], [1.92, 0.39, 16.93], [4.36, 4.78, 16.93], [1.22, 2.88, 17.37], [3.66, 7.27, 17.37], [2.44, 1.83, 17.44], [4.89, 6.22, 17.44], [2.97, 1.75, 18.96], [0.53, 6.14, 18.96], [0.0, 6.06, 20.49], [2.44, 1.67, 20.49], [3.66, 5.01, 20.55], [1.22, 0.62, 20.55], [1.92, 3.11, 20.99], [4.36, 7.5, 20.99], [1.22, 5.61, 21.42], [3.67, 1.21, 21.43], [2.44, 4.56, 21.48], [4.89, 0.14, 21.53], [3.0, 4.59, 22.98], [0.45, 8.76, 23.08], [4.77, 0.09, 24.6], [2.23, 4.63, 24.4], [3.53, 7.91, 24.88], [0.88, 3.75, 24.17], [1.79, 6.08, 24.9], [4.32, 1.63, 24.79], [1.08, 8.51, 25.68], [3.33, 3.97, 25.41], [2.32, 7.34, 25.85], [4.71, 3.12, 25.22], [0.64, 3.16, 26.63], [3.39, 2.56, 37.97], [0.95, 2.58, 38.06], [2.15, 0.39, 38.03], [4.63, 0.39, 38.03], [0.95, 1.18, 36.09], [3.39, 1.16, 36.06], [4.61, 3.35, 36.03], [2.18, 3.35, 36.03], [3.39, 4.14, 34.02], [0.95, 4.15, 34.03], [2.17, 1.95, 34.04], [4.62, 1.95, 34.04], [0.95, 2.74, 32.03], [3.39, 2.73, 32.02], [4.61, 0.54, 32.02], [2.17, 0.54, 32.03], [3.39, 1.28, 29.94], [0.95, 1.32, 30.01], [2.15, 3.52, 30.01], [4.62, 3.53, 30.01], [0.94, 4.33, 28.05], [3.32, 4.36, 28.02], [4.59, 2.05, 28.08], [2.19, 2.03, 28.08], [3.39, 6.95, 37.97], [0.95, 6.97, 38.06], [2.15, 4.79, 38.03], [4.63, 4.79, 38.03], [0.95, 5.57, 36.09], [3.39, 5.55, 36.06], [4.61, 7.74, 36.03], [2.18, 7.74, 36.03], [3.39, 8.53, 34.02], [0.95, 8.54, 34.03], [2.17, 6.34, 34.04], [4.62, 6.34, 34.04], [0.95, 7.15, 32.03], [3.4, 7.13, 32.02], [4.62, 4.94, 32.02], [2.18, 4.94, 32.02], [3.41, 5.69, 29.97], [0.97, 5.76, 30.02], [2.16, 7.92, 30.01], [4.62, 7.92, 30.0], [0.94, 8.68, 27.93], [3.41, 8.66, 27.97], [4.59, 6.44, 28.03], [2.18, 6.55, 27.95]], "largest_force_eV_per_A": 0.044}, "notes_on_the_results": {"warnings": ["The slab of SiO₂ carries a field, by which its levels are put 0.53 eV higher at the interface than in its middle. The values are less sure for that.", "Alone, the slab of SiO₂ has states deep in its gap, as a face that isn't fully reconstructed does. Its bare levels, the dipole and the work may therefore be far from a real surface's, and so may the line-up where the crystals hardly bond.", "Alone, the slab of SiO₂ has rearranged, moving an atom of Si by 1.9 Å. Its bare levels are that slab's, and the work is measured against it."]}, "run_times": ["structure search with the learned potential PET-MAD and D3 (108 atoms): 385 s on 16 vCPUs (AMD EPYC).", "r²SCAN+rVV10 potentials and edges of a bulk crystal in our DFT code (6 atoms): 6 s on 16 vCPUs (AMD EPYC).", "HSE06 band edges of a bulk crystal in our DFT code (6 atoms): 8 s on 16 vCPUs (AMD EPYC).", "r²SCAN+rVV10 relaxation of a slab in our DFT code, 5 runs (48 to 108 atoms): 57 to 362 s each on 16 vCPUs (AMD EPYC, Intel Xeon).", "r²SCAN+rVV10 single point of a slab in our DFT code, 5 runs (48 to 108 atoms): 34 to 508 s each on 16 vCPUs (AMD EPYC, Intel Xeon)."]}